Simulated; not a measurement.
{"formula": "KGe2Se4", "space_group": "Cm", "property": "band gap", "method": {"name": "HSE06, without phonons or spin–orbit coupling, but for the values that name the coupling", "program": "dft", "known_error": "In our tests on 150 semiconductors to which it gave 1 to 4 eV, HSE06 missed the measured gap by 0.3 eV on average, and was up to about 1 eV too narrow in ionic ones."}, "notes": ["HSE06's band edges were sought on its k-mesh, at points where the ground state's bands lie at or near their edges, and where its own levels pointed to a narrower gap. So a place that symmetry doesn't fix is usually taken from those bands, and is only rough.", "In our tests on 16 gaps under 4 eV, HSE06 with the coupling was 0.2 eV narrower than measured on average, and it can be 1 eV narrower in an ionic crystal.", "Coordinates of k are in the reciprocal axes of the conventional cell."], "caution": "The crystal's structure or ground state is in some doubt; see the notes after the results.", "structure": {"cell": {"a": 6.335, "b": 18.186, "c": 7.015, "beta": 96.3}, "sites": [["K", "4b", 0, 0.1533, 0], ["Ge", "2a", 0.4199, 0, 0.57], ["Ge", "2a", 0.4943, 0, 0.0823], ["Ge", "4b", 0.4963, 0.1902, 0.4014], ["Se", "2a", 0.1968, 0, 0.2843], ["Se", "2a", 0.1997, 0, 0.8159], ["Se", "4b", 0.008, 0.3348, 0.0822], ["Se", "4b", 0.1503, 0.196, 0.5133], ["Se", "4b", 0.1744, 0.4031, 0.5974]], "relaxed_in": "r²SCAN+rVV10", "starting_structure": "a guess, made by putting other elements into another crystal's structure, and relaxing or resizing it with learned potentials"}, "values": {"band_gap_eV": 2.27, "gap_type": "indirect", "valence_top_at": "zone-boundary point k = (0, 1, 0)", "conduction_bottom_at": "near k = (0.41, 0, 0.01)", "least_direct_gap_eV": 2.48, "least_direct_gap_at": "near k = (0.41, 0, 0.01)", "band_gap_with_spin_orbit_eV": 2.2}, "ground_state": {"method": "r²SCAN+rVV10", "program": "dft", "energy_above_hull_meV_per_atom": 0, "band_gap_eV": 1.75, "magnetic_order": "none"}, "notes_on_the_results": {"notes": ["The gap with spin–orbit coupling is HSE06's, less the 0.07 eV that the coupling takes from the gap in r²SCAN on this structure.", "The remaining notes are on the crystal's structure and ground state.", "Learned potentials relaxed some other structures of this formula and put them higher, and DFT didn't calculate them, so one may still be lower."]}, "run_times": {"this_property": ["HSE06 single point with band energies (14 atoms, 36 k-points, bands at 7 k-points): 89 s on 16 vCPUs (Intel Xeon).", "r²SCAN single point (14 atoms, 24 k-points): 19 s on 4 vCPUs (Intel Xeon).", "r²SCAN single point (14 atoms, 108 k-points): 23 s on 16 vCPUs (Intel Xeon).", "r²SCAN single point with band energies, 2 runs (14 atoms, 24 k-points): 24 s (bands at 52 k-points) and 26 s (bands at 68 k-points) on 16 vCPUs (Intel Xeon).", "r²SCAN single point with band energies (14 atoms, 24 k-points, bands at 27 k-points): 55 s on 4 vCPUs (Intel Xeon).", "r²SCAN+SOC single point with band energies (14 atoms, 24 k-points, with a search for the band edges over many further k-points): 1.9 min on 16 vCPUs (Intel Xeon).", "Together these used 79 vCPU-minutes.", "Of these, the runs added for a study of the band edges with spin–orbit coupling (methods run: r²SCAN, r²SCAN+SOC) used 55 vCPU-minutes.", "A calculation may also rest on runs that weren't added for it."]}}